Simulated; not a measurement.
{"material": "Fm-3m HoTe(100) on P4₁2₁2 SiO₂(001)", "family": "metals on semiconductors and insulators", "design": {"substrate": "SiO2 P4_12_12", "film": "HoTe", "fit": 1}, "method": "One abrupt interface between two stoichiometric slabs in vacuum, at 0 K, with the film strained to the substrate. Indices are on the axes of each space group's standard setting. Each crystal was relaxed beforehand in r²SCAN+rVV10 in VASP. The learned potential PET-MAD ranked its faces and endings, and with D3 chose the arrangement, and but for magnetic metals and some other magnets set the film's thinning and inner displacements and each slab's far face, which DFT holds as they are. r²SCAN+rVV10 in our DFT code (PAW, 480 eV, dipole correction) relaxed up to 6 Å on each side of the interface, and the same atoms of each slab alone, for up to three pairs of endings. The values are those of the pair with the highest work of separation less the cost of its two cuts, which is the potential's less what the bare slabs gain in DFT. That pair's bare substrate is then looked up in a table, made once beforehand, of the slabs that this library's calculations relaxed for the same cut of that face. The lowest in the same cell and on the same k-mesh is taken, unless one on another mesh, or in a smaller cell that tiles this one, is clearly lower. Any with more paired anions is passed over. The table's slab is run as it stands, in this cell and on this k-mesh, and here it's 0.98 J/m² lower than the search's own. So the work of separation, the substrate's bare levels and the dipole are that slab's. The bare film is the search's own, and may not be its lowest. The field that carries the joined cell's band edges to the interface is still fitted with the search's own slab. Band edges are those of the unstrained bulk crystals in HSE06, plus any spin–orbit shift, lined up by the atoms' potentials in each slab's middle, and followed to the interface along any field there.", "check_against_measurements": {"summary": "The barriers were compared with published measurements on 249 pairs, whatever face was measured and with a pair's two barriers related by its measured gap, and were 0.45 eV off for electrons and 0.53 for holes (root mean square), with the largest misses on wide gaps. Their differences between two substrates under one metal beat predicting none, though for electrons only narrowly without the gaps of over 5 eV, but those between two metals on one substrate didn't: they were 0.44 eV off against 0.38, though 70% of those measured at 0.2 eV or more had the right sign. The works were compared with those of 62 pairs, mostly from liquid drops on ceramics or glass and then raised by 28% (the median by which the solid metals' calculated surface energies exceed their liquids' measured surface tensions), and were 0.76 J/m² too high on average, most of all on nitrides, SiC and diamond, and their differences were worse than predicting none (1.04 against 0.54 J/m²). The dipole is unchecked. Where two metals' barriers were calculated to differ by 0.65 eV or more, the measured difference was typically a third of that, so a ranking of metals is the calculation's, and may not hold in real contacts. The 25 electron barriers that were calculated at 0.6 eV or less, with 1.5 eV or more for holes, were 0.5 eV too low on average. About a fifth of the library was added after this comparison: most of its magnets, ordered alloys and semimetals, every crystal of over 24 atoms, and those with Pr, Nd or a noble gas. Eleven electron barriers with those metals, seven of them Cr's, were then 0.77 eV off, or 0.43 without Cr on BN, which was 2.2 eV too low. Three more were stopped unfinished.", "properties": {"electron barrier": {"bar": "missed, with an error in a change of substrate of 0.63 eV, against a bar of 0.40 and 1.31 for predicting no change", "least_change_taken_as_resolved": "0.65 eV"}, "hole barrier": {"bar": "missed, with an error in a change of substrate of 0.80 eV, against a bar of 0.40 and 1.71 for predicting no change", "least_change_taken_as_resolved": "0.8 eV"}}, "failed": {"a barrier's change between two metals on one substrate": "an error of 0.44 eV, against a bar of 0.40 and 0.38 for predicting no change", "work of separation": "an error in a change of 1.04 J/m², against a bar of 0.45 and 0.54 for predicting no change"}}, "known_limit": "Against measurements of liquid metals on crystals with a gap, this method's works of separation did worse than predicting no change. They are those of ideal, clean faces, and can be many times the measured ones, above all on diamond, SiC and nitrides. Where our DFT code holds a lanthanide's 4f shell in the core, it uses pslibrary's PAW files with an added f projector. That projector was set by agreement with VASP, so a repeat in VASP isn't wholly independent.", "warnings": ["The 4f electrons of Ho are held in the core, as for a trivalent atom, by pslibrary's PAW files with an added f projector that was set by agreement with VASP.", "Nothing tests how far the two crystals would react in time, or whether this interface could be grown. Other faces, endings or oxygen contents can give very different values."], "caution": "Some of these results are doubtful; see the notes after them.", "substrate": {"formula": "SiO2", "space_group": "P4_12_12", "lattice_lengths_A": [4.954, 4.954, 6.855], "face": "(001)", "cells_in_the_ending": 1, "outer_planes_before_relaxing": "O, Si at 1.3 Å, O at 1.7 Å, O at 2.5 Å", "on_the_relaxed_bare_face": "each element's outermost atom lies at a depth of 0.0 Å for O and 1.2 Å for Si", "hse06_gap_eV": 7.56, "r2scan_rvv10_gap_without_spin_orbit_coupling_eV": 6.27, "spin_orbit_coupling_included": false, "bare_ionisation_energy_eV": 9.43, "bare_electron_affinity_eV": 1.87}, "film": {"formula": "HoTe", "space_group": "Fm-3m", "lattice_lengths_A": [6.089, 6.089, 6.089], "face": "(100)", "cells_in_the_ending": 1, "outer_planes_before_relaxing": "HoTe, HoTe at 3.0 Å", "on_the_relaxed_bare_face": "each element's outermost atom lies at a depth of 0.0 Å for Te and 0.6 Å for Ho", "note": "The lattice lengths are the unstrained crystal's, and the bare levels the strained film's.", "bare_work_function_eV": 3.09}, "fit": "5 cells of HoTe(100) on 4 of SiO₂(001), with [031] along [100], in 98.2 Å² and 172 atoms; the film is strained by +2.9% and +2.9% in the plane and −0.6% along its normal", "values": {"electron_barrier_eV": 2.51, "hole_barrier_eV": 5.05, "work_of_separation_J_per_m2": 0.95, "shortest_distance_across_A": 2.0, "interface_dipole_eV": -1.28}, "standard_errors": {}, "definitions": {"electron_barrier_eV": "The substrate's conduction edge less the Fermi level.", "hole_barrier_eV": "The Fermi level less the substrate's valence edge.", "work_of_separation_J_per_m2": "The energy to part the interface into two relaxed slabs, with the film still strained.", "shortest_distance_across_A": "The shortest distance between an atom of the substrate and one of the film.", "interface_dipole_eV": "How far joining raises the film's levels against the substrate's, from where a common vacuum level puts them."}, "search": ["the learned potential PET-MAD, with D3's dispersion, relaxed 32 placings of 2 pairs of endings, and has a work of separation of 1.71 J/m² for this one, against its own bare slabs", "SiO₂ ends, before relaxing and in one cell of its face, in O, Si at 1.3 Å, O at 1.7 Å, O at 2.5 Å", "HoTe ends, before relaxing and in one cell of its face, in HoTe, HoTe at 3.0 Å", "the potential has no spin, and was given Y in place of Ho"], "other_endings": ["with SiO₂ ending in O, Si at 0.4 Å, O at 0.9 Å, O at 1.7 Å, the search's own cells rank 0.22 J/m² behind in the same DFT, and that pair was taken no further"], "bonding": "shortest distance across 2.00 Å (Ho–O, the film's atom first); contacts within 1.17 times their covalent radii and 0.7 Å of both atoms' shortest: Ho–O 4.1 per nm² at 2.00–2.02 Å", "structure": {"cell_A": [[9.907, 0.0, 0.0], [0.0, 9.907, 0.0], [0.0, 0.0, 44.8]], "symbols": "O Si O O Si O O Si O O Si O O Si O O Si O O Si O O Si O O Si O O Si O O Si O O Si O O Si O O Si O O Si O O Si O O Si O O Si O O Si O O Si O O Si O O Si O O Si O O Si O O Si O O Si O O Si O O Si O O Si O O Si O O Si O O Si O O Si O O Si O O Si O O Si O O Si O O Si O O Si O O Si O O Si O O Si O O Si O O Si O Ho Te Ho Te Ho Te Ho Te Ho Te Ho Te Ho Te Ho Te Ho Te Ho Te Ho Te Ho Te Ho Te Ho Te Ho Te Ho Te Ho Te Ho Te Ho Te Ho Te", "substrate_atoms": 132, "positions_from_the_learned_potential_A": [[3.04, 1.3, 7.0], [1.91, 0.94, 7.92], [1.26, 4.46, 8.22], [1.22, 1.94, 8.99], [1.5, 3.45, 9.47], [3.04, 3.63, 9.94], [0.56, 3.79, 10.73], [3.99, 3.99, 11.2], [3.77, 0.57, 11.64], [3.65, 3.05, 12.46], [3.44, 1.51, 12.91], [1.91, 1.3, 13.36], [4.38, 1.17, 14.18], [0.96, 0.96, 14.62], [1.17, 4.38, 15.07], [1.3, 1.91, 15.89], [1.51, 3.44, 16.34], [3.05, 3.65, 16.79], [0.57, 3.78, 17.6], [3.99, 3.99, 18.05], [3.78, 0.57, 18.5], [3.65, 3.05, 19.32], [3.44, 1.51, 19.77], [1.88, 1.41, 20.17], [4.38, 1.11, 21.04], [0.93, 0.95, 21.38], [1.17, 4.48, 22.09], [1.12, 1.87, 22.69], [1.46, 3.36, 23.18], [3.02, 3.31, 23.6], [0.48, 3.57, 24.5], [3.88, 2.42, 24.68], [3.13, 2.74, 26.1], [3.04, 6.25, 7.0], [1.91, 5.9, 7.92], [1.26, 9.41, 8.22], [1.22, 6.89, 8.99], [1.5, 8.41, 9.47], [3.04, 8.59, 9.94], [0.56, 8.74, 10.73], [3.99, 8.94, 11.2], [3.77, 5.52, 11.64], [3.65, 8.0, 12.46], [3.44, 6.47, 12.91], [1.91, 6.26, 13.36], [4.38, 6.13, 14.18], [0.96, 5.92, 14.62], [1.17, 9.34, 15.07], [1.3, 6.86, 15.89], [1.51, 8.39, 16.34], [3.05, 8.6, 16.79], [0.57, 8.73, 17.6], [3.99, 8.94, 18.05], [3.78, 5.52, 18.5], [3.65, 8.0, 19.32], [3.44, 6.47, 19.77], [1.92, 6.24, 20.25], [4.38, 6.1, 21.02], [0.99, 6.0, 21.54], [1.28, 9.32, 21.71], [1.41, 6.99, 22.78], [1.6, 8.57, 23.1], [3.06, 8.99, 23.64], [0.55, 9.08, 24.22], [4.06, 9.86, 24.59], [3.82, 9.48, 26.16], [8.0, 1.3, 7.0], [6.86, 0.94, 7.92], [6.21, 4.46, 8.22], [6.18, 1.94, 8.99], [6.46, 3.45, 9.47], [7.99, 3.63, 9.94], [5.51, 3.79, 10.73], [8.94, 3.99, 11.2], [8.72, 0.57, 11.64], [8.6, 3.05, 12.46], [8.39, 1.51, 12.91], [6.86, 1.3, 13.36], [9.34, 1.17, 14.18], [5.92, 0.96, 14.62], [6.13, 4.38, 15.07], [6.26, 1.91, 15.89], [6.47, 3.44, 16.34], [8.0, 3.65, 16.79], [5.52, 3.78, 17.6], [8.94, 3.99, 18.05], [8.73, 0.57, 18.5], [8.6, 3.05, 19.32], [8.39, 1.51, 19.77], [6.82, 1.36, 20.09], [9.27, 1.1, 21.03], [5.96, 0.94, 21.37], [6.02, 4.48, 22.26], [6.35, 1.89, 22.62], [6.34, 3.33, 23.32], [7.86, 3.61, 23.89], [5.35, 3.18, 24.61], [8.93, 3.08, 24.97], [8.52, 0.1, 25.74], [8.0, 6.25, 7.0], [6.86, 5.9, 7.92], [6.21, 9.41, 8.22], [6.18, 6.89, 8.99], [6.46, 8.41, 9.47], [7.99, 8.59, 9.94], [5.51, 8.74, 10.73], [8.94, 8.94, 11.2], [8.72, 5.52, 11.64], [8.6, 8.0, 12.46], [8.39, 6.47, 12.91], [6.86, 6.26, 13.36], [9.34, 6.13, 14.18], [5.92, 5.92, 14.62], [6.13, 9.34, 15.07], [6.26, 6.86, 15.89], [6.47, 8.39, 16.34], [8.0, 8.6, 16.79], [5.52, 8.73, 17.6], [8.94, 8.94, 18.05], [8.73, 5.52, 18.5], [8.6, 8.0, 19.32], [8.39, 6.47, 19.77], [6.91, 6.2, 20.38], [9.38, 6.19, 21.05], [5.87, 5.96, 21.6], [6.36, 9.34, 21.79], [6.03, 6.99, 22.84], [6.46, 8.5, 23.17], [7.97, 8.38, 23.77], [5.55, 9.27, 24.26], [9.05, 8.72, 24.91], [9.38, 7.52, 25.97], [3.17, 6.3, 37.27], [4.16, 9.27, 37.8], [4.16, 9.26, 34.69], [3.17, 6.29, 34.36], [3.28, 6.21, 31.34], [4.16, 9.26, 31.42], [4.11, 9.21, 28.1], [3.16, 6.23, 28.2], [5.15, 2.33, 37.27], [6.14, 5.3, 37.8], [6.14, 5.3, 34.69], [5.15, 2.33, 34.36], [5.21, 2.38, 31.39], [6.19, 5.29, 31.62], [6.15, 5.28, 28.7], [5.44, 2.26, 28.34], [9.12, 4.31, 37.27], [0.2, 7.29, 37.8], [0.2, 7.28, 34.69], [9.11, 4.31, 34.36], [9.09, 4.26, 31.38], [0.25, 7.24, 31.36], [0.03, 7.26, 27.88], [9.18, 4.3, 28.28], [1.19, 0.35, 37.27], [2.18, 3.32, 37.8], [2.18, 3.32, 34.69], [1.19, 0.35, 34.36], [1.15, 0.32, 31.43], [2.2, 3.27, 31.35], [2.49, 3.18, 27.93], [1.12, 0.34, 28.35], [7.13, 8.28, 37.27], [8.12, 1.34, 37.8], [8.13, 1.34, 34.69], [7.13, 8.27, 34.36], [7.16, 8.2, 31.39], [8.14, 1.3, 31.45], [8.28, 1.4, 27.24], [7.03, 8.24, 28.34]], "relaxed_positions_A": [[3.04, 1.3, 7.0], [1.91, 0.94, 7.92], [1.26, 4.46, 8.22], [1.22, 1.94, 8.99], [1.5, 3.45, 9.47], [3.04, 3.63, 9.94], [0.56, 3.79, 10.73], [3.99, 3.99, 11.2], [3.77, 0.57, 11.64], [3.65, 3.05, 12.46], [3.44, 1.51, 12.91], [1.91, 1.3, 13.36], [4.38, 1.17, 14.18], [0.96, 0.96, 14.62], [1.17, 4.38, 15.07], [1.3, 1.91, 15.89], [1.51, 3.44, 16.34], [3.05, 3.65, 16.79], [0.57, 3.78, 17.6], [3.99, 3.99, 18.05], [3.78, 0.57, 18.5], [3.65, 3.05, 19.32], [3.44, 1.51, 19.77], [1.88, 1.42, 20.17], [4.39, 1.1, 21.02], [0.93, 0.95, 21.38], [1.17, 4.49, 22.09], [1.09, 1.87, 22.68], [1.44, 3.36, 23.2], [3.01, 3.28, 23.54], [0.49, 3.59, 24.51], [3.86, 2.44, 24.67], [3.1, 2.76, 26.05], [3.04, 6.25, 7.0], [1.91, 5.9, 7.92], [1.26, 9.41, 8.22], [1.22, 6.89, 8.99], [1.5, 8.41, 9.47], [3.04, 8.59, 9.94], [0.56, 8.74, 10.73], [3.99, 8.94, 11.2], [3.77, 5.52, 11.64], [3.65, 8.0, 12.46], [3.44, 6.47, 12.91], [1.91, 6.26, 13.36], [4.38, 6.13, 14.18], [0.96, 5.92, 14.62], [1.17, 9.34, 15.07], [1.3, 6.86, 15.89], [1.51, 8.39, 16.34], [3.05, 8.6, 16.79], [0.57, 8.73, 17.6], [3.99, 8.94, 18.05], [3.78, 5.52, 18.5], [3.65, 8.0, 19.32], [3.44, 6.47, 19.77], [1.92, 6.24, 20.24], [4.39, 6.09, 21.01], [1.0, 6.0, 21.55], [1.29, 9.32, 21.68], [1.43, 7.0, 22.76], [1.6, 8.58, 23.09], [3.07, 9.02, 23.58], [0.55, 9.11, 24.18], [4.06, 9.88, 24.57], [3.84, 9.46, 26.11], [8.0, 1.3, 7.0], [6.86, 0.94, 7.92], [6.21, 4.46, 8.22], [6.18, 1.94, 8.99], [6.46, 3.45, 9.47], [7.99, 3.63, 9.94], [5.51, 3.79, 10.73], [8.94, 3.99, 11.2], [8.72, 0.57, 11.64], [8.6, 3.05, 12.46], [8.39, 1.51, 12.91], [6.86, 1.3, 13.36], [9.34, 1.17, 14.18], [5.92, 0.96, 14.62], [6.13, 4.38, 15.07], [6.26, 1.91, 15.89], [6.47, 3.44, 16.34], [8.0, 3.65, 16.79], [5.52, 3.78, 17.6], [8.94, 3.99, 18.05], [8.73, 0.57, 18.5], [8.6, 3.05, 19.32], [8.39, 1.51, 19.77], [6.81, 1.37, 20.06], [9.27, 1.08, 21.02], [5.98, 0.95, 21.36], [6.05, 4.49, 22.27], [6.37, 1.91, 22.59], [6.37, 3.33, 23.34], [7.87, 3.6, 23.93], [5.34, 3.19, 24.58], [8.94, 3.07, 25.04], [8.51, 0.11, 25.73], [8.0, 6.25, 7.0], [6.86, 5.9, 7.92], [6.21, 9.41, 8.22], [6.18, 6.89, 8.99], [6.46, 8.41, 9.47], [7.99, 8.59, 9.94], [5.51, 8.74, 10.73], [8.94, 8.94, 11.2], [8.72, 5.52, 11.64], [8.6, 8.0, 12.46], [8.39, 6.47, 12.91], [6.86, 6.26, 13.36], [9.34, 6.13, 14.18], [5.92, 5.92, 14.62], [6.13, 9.34, 15.07], [6.26, 6.86, 15.89], [6.47, 8.39, 16.34], [8.0, 8.6, 16.79], [5.52, 8.73, 17.6], [8.94, 8.94, 18.05], [8.73, 5.52, 18.5], [8.6, 8.0, 19.32], [8.39, 6.47, 19.77], [6.91, 6.2, 20.37], [9.39, 6.19, 21.03], [5.88, 5.96, 21.61], [6.42, 9.36, 21.76], [6.02, 7.03, 22.81], [6.5, 8.53, 23.16], [7.99, 8.37, 23.76], [5.56, 9.33, 24.2], [9.07, 8.74, 24.92], [9.44, 7.52, 25.94], [3.22, 6.25, 37.05], [4.21, 9.22, 37.58], [4.22, 9.22, 34.47], [3.22, 6.25, 34.14], [3.3, 6.2, 31.14], [4.19, 9.23, 31.28], [4.17, 9.23, 28.07], [3.21, 6.21, 28.05], [5.21, 2.29, 37.05], [6.2, 5.26, 37.58], [6.2, 5.26, 34.47], [5.21, 2.29, 34.14], [5.23, 2.35, 31.19], [6.19, 5.27, 31.4], [6.18, 5.19, 28.48], [5.45, 2.22, 28.19], [9.17, 4.27, 37.05], [0.25, 7.24, 37.58], [0.25, 7.24, 34.47], [9.17, 4.27, 34.14], [9.09, 4.28, 31.17], [0.27, 7.23, 31.2], [0.11, 7.25, 27.85], [9.23, 4.3, 28.14], [1.24, 0.31, 37.05], [2.23, 3.28, 37.58], [2.24, 3.28, 34.47], [1.24, 0.31, 34.14], [1.2, 0.31, 31.21], [2.22, 3.27, 31.2], [2.45, 3.17, 27.92], [1.19, 0.3, 28.2], [7.19, 8.23, 37.05], [8.18, 1.3, 37.58], [8.18, 1.29, 34.47], [7.19, 8.23, 34.14], [7.17, 8.2, 31.2], [8.17, 1.28, 31.21], [8.32, 1.31, 27.33], [7.06, 8.16, 28.21]], "largest_force_eV_per_A": 0.047}, "notes_on_the_results": {"warnings": ["The joined cell has rearranged, moving an atom of O in SiO₂ by 3.0 Å, and another search could end elsewhere.", "Alone, the slab of SiO₂ has rearranged, moving an atom of O by 2.6 Å. Its bare levels are that slab's, and the work is measured against it.", "The method joins the film to the table's slab again only where under 0.5 J/m² of work is left, so this joined cell is the search's own, and may not be the lowest. A lower one would have a higher work, and could have another line-up and dipole.", "The comparison with measurements had each search's own bare slabs and joined cell, so it doesn't test a work that is found this way."]}, "run_times": ["structure search with the learned potential PET-MAD and D3 (172 atoms): 394 s on 16 vCPUs (Intel Xeon).", "r²SCAN+rVV10 potentials and edges of a bulk crystal in our DFT code (12 atoms): 4 s on 16 vCPUs (AMD EPYC).", "HSE06 band edges of a bulk crystal in our DFT code (12 atoms): 8 s on 16 vCPUs (AMD EPYC).", "r²SCAN+rVV10 relaxation of a slab in our DFT code, 5 runs (40 to 172 atoms): 49 to 682 s each on 16 vCPUs (AMD EPYC, Intel Xeon).", "r²SCAN+rVV10 single point of a slab in our DFT code, 5 runs (40 to 172 atoms): 62 to 494 s each on 16 vCPUs (AMD EPYC, Intel Xeon).", "r²SCAN+rVV10 single point of the table's slab in our DFT code (132 atoms): 222 s on 16 vCPUs (Intel Xeon).", "HSE06 band edges of SiO₂, at listed points and over the zone, in our DFT code (12 atoms): 13 s on 16 vCPUs (AMD EPYC)."]}